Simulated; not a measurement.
{"formula": "Y3RhIn5", "space_group": "P-62m", "property": "plasma frequency and Fermi velocity", "method": {"name": "r²SCAN", "program": "The DFT code and BoltzTraP2 26.3.1", "known_error": "In our tests on 28 metals, its plasma frequencies missed the measured ones by 13% in the median and were mostly too high, most of all in the magnets Fe and FeSn, at 1.7 and 2.6 times the measured."}, "notes": ["BoltzTraP2 interpolated the bands from 540 irreducible k-points. The sums over the Fermi surface are at 300 K, without spin–orbit coupling. The plasma frequency is Drude's, unscreened. All electrons are taken to have one mean free path λ, which isn't calculated. Correlations that make electrons heavier are left out."], "structure": {"cell": {"a": 7.434, "c": 4.502}, "sites": [["Y", "3f", 0.394, 0, 0], ["Rh", "1a", 0, 0, 0], ["In", "2d", "1/3", "2/3", 0.5], ["In", "3g", 0.7633, 0, 0.5]], "relaxed_in": "r²SCAN", "starting_structure": "a guess, made by putting other elements into another crystal's structure, and relaxing or resizing it with learned potentials"}, "values": {"plasma_frequency_eV": 3.09, "rms_fermi_velocity_1e5_m_per_s": 5.4, "resistivity_times_mean_free_path_1e-16_ohm_m2": 28.6, "lowest_plasma_frequency_eV": 2.82, "highest_plasma_frequency_eV": 3.22, "resistivity_times_mean_free_path_along_best_axis_1e-16_ohm_m2": 27.8, "resistivity_times_mean_free_path_along_worst_axis_1e-16_ohm_m2": 30.3}, "ground_state": {"method": "r²SCAN", "program": "dft", "energy_above_hull_meV_per_atom": 0, "magnetic_order": "none"}, "notes_on_the_results": {"notes": ["The plasma frequency is 3.22 eV in the ab plane and 2.82 along c, with a root mean square of 3.09. On their own k-mesh, these sums have 0.30 states per eV and atom at the Fermi level.", "The resistivity times λ is 27.8 × 10⁻¹⁶ Ω m² in the ab plane and 30.3 along c, with a harmonic mean of 28.6."]}, "run_times": {"this_property": ["r²SCAN single point with band energies, 2 runs (9 atoms, 243 k-points): 24 s (bands at 48 k-points) and 34 s (bands at 96 k-points) on 4 vCPUs (AMD EPYC).", "r²SCAN single point with band energies, 5 runs (9 atoms, 243 k-points): from 15 s (bands at 220 k-points) to 25 s (bands at 540 k-points) on 16 vCPUs (AMD EPYC), summing to 1.7 min.", "BoltzTraP2, band interpolation and Boltzmann transport, 4 runs (9 atoms): from 5 s (6 bands, 48 irreducible k-points) to 8 s (7 bands, 540 irreducible k-points) on 4 vCPUs (AMD EPYC), summing to 24 s.", "Together these used 32 vCPU-minutes."]}}